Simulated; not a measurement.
{"formula": "Y11Au4Al9", "space_group": "Cmmm", "property": "Bader charges", "method": {"name": "r²SCAN, with Bader's analysis of the density", "program": "our DFT code", "known_error": "In our tests on over 100 crystals, our DFT code's and VASP's mean charges of an element differed by 0.01 e in the median, and by about 0.3 e at most, in perchlorates, where our DFT code's match a calculation with all the electrons."}, "notes": ["Sites are numbered by element in the order of the structure's list, and are given only where an element's atoms differ by 0.05 e or more.", "A Bader charge is not an oxidation state: in a salt it's usually smaller, and in an alloy it also counts how the atoms share the space.", "Our own script averages the atoms' charges, and gives any maximum of the density on a bond between two like atoms of a non-metal or metalloid to those atoms.", "Electrons between the atoms, as in an electride, count as an atom's unless the density has a maximum there.", "The values leave out spin–orbit coupling."], "structure": {"cell": {"a": 14.206, "b": 21.439, "c": 3.645}, "sites": [["Y", "2a", 0, 0, 0], ["Y", "4g", 0.2992, 0, 0], ["Y", "4i", 0, 0.1627, 0], ["Y", "4i", 0, 0.3672, 0], ["Y", "8p", 0.2344, 0.1753, 0], ["Au", "8q", 0.1542, 0.3987, 0.5], ["Al", "2c", 0.5, 0, 0.5], ["Al", "8q", 0.1021, 0.2643, 0.5], ["Al", "8q", 0.143, 0.0706, 0.5]], "relaxed_in": "r²SCAN", "starting_structure": "a guess, made by putting other elements into a known structure and scaling its cell"}, "values": {"mean_charges_e": {"Y": 1.5, "Au": -2.05, "Al": -0.93}, "charges_of_unlike_sites_e": {"Y1": 1.37, "Y2": 1.69, "Y3": 1.34, "Y4": 1.68, "Y5": 1.44, "Al1": -0.1, "Al2": -1.07, "Al3": -0.99}, "mean_basin_volumes_Å3": {"Y": 16.9, "Au": 29.8, "Al": 27.7}}, "ground_state": {"method": "r²SCAN", "program": "our DFT code", "energy_above_hull_meV_per_atom": 54, "magnetic_order": "none"}, "run_times": {"this_property": ["Our DFT code, r²SCAN single point with Bader charges (24 atoms, 168 k-points): 20 s on 16 vCPUs (Intel Xeon)."]}}